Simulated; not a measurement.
{"property": "energy of slip along a plane", "host": "ZnS", "host_structure": "zinc-blende", "slip": "slip by 1/2[1 -1 0] on (1 1 1), in the shuffle set", "condition": "+2% of biaxial strain", "series": ["The slip by 1/2[1 -1 0] on (1 1 1), in the shuffle set in zinc-blende ZnS, by biaxial strain"], "definition": "It's the generalised stacking-fault energy: the excess over the perfect crystal, for each unit of area, as the crystal above a plane slips on that below. Its highest value is the unstable fault energy, and isn't a dislocation's Peierls barrier. On the straight path the atoms and the cell relax only along the normal. Its second half mirrors its first. On the free path they also relax sideways, at right angles to the vector. No atom relaxes along the vector, and the plane keeps its smallest cell, so a lower route may exist. The strain lies in the fault's plane, and the crystal is free along the normal.", "method": "r²SCAN, with plane waves and PAW, in a leaning periodic cell of 14 atoms with no vacuum, and one slip plane in its 22 Å. The learned potential PET-MAD mapped 143 shifts, up to 1.3 Å to either side of the straight path, in the unstrained neutral crystal. Its lowest route gave the free path's starts. The plane waves faded out smoothly about a cutoff of 360 eV, with Gaussian smearing of 0.05 eV, and energies are taken to zero width. It was relaxed on 7×7×1 k-points, and its energy is on 12×12×1. The DFT code's search for lower electronic states ran on each final structure, and included magnetic ones. HSE06, PBEsol and LDA repeated the highest points as single points on r²SCAN's structures, at 300, 300 and 300 eV. The structures were scaled by 0.994 for PBEsol and 0.983 for LDA, which brings the pure host to that functional's own volume. HSE06 took the coarser mesh, and its energies add r²SCAN's change from that to the finer one. There is no spin–orbit coupling, and no vibration or temperature. Neighbours are listed out to 2.85 Å, or to 1.22 times the nearest one's distance if that is more.", "known_errors": "The energy of slip hasn't been checked against measurements. Cells half as long again moved six curves' tops by 0.3% on average. A search on a wider grid, with about four times the points, found no lower unbroken path for any of 20 curves drawn at random. The effect of strain or of carriers hasn't been checked against measurements.", "geometry_r2SCAN": {"vector_in_the_printed_cells_ang": [1.944, -3.367, 0.0], "its_length_ang": 3.888, "gap_between_the_atomic_planes_ang": 2.339}, "straight_path": {"highest_energy_mJ_per_m2": {"r2SCAN": 1021, "HSE06": 995, "PBEsol": 972, "LDA": 1031}, "agreement": "The methods agree on the sign. They span 59, or 6% of their mean size.", "its_share_of_the_vector": 0.5, "steepest_slope_r2SCAN_GPa": 8.83, "curve_r2SCAN": {"share_of_the_vector": [0.071, 0.143, 0.214, 0.286, 0.357, 0.429, 0.5], "energy_mJ_per_m2": [32.3, 130, 293, 513, 755, 948, 1021], "restoring_stress_GPa": [2.34, 4.71, 7.0, 8.63, 8.32, 5.11, 0.0], "expansion_along_the_normal_ang": [0.0, -0.01, -0.01, -0.01, 0.01, 0.05, 0.07], "gap_on_the_mesh_eV": [2.96, 2.89, 2.77, 2.62, 2.44, 2.27, 2.17], "shortest_distance_across_the_plane_ang": ["Zn–S 2.35", "Zn–S 2.37", "Zn–S 2.42", "Zn–S 2.51", "Zn–S 2.64", "Zn–S 2.83", "Zn–S 3.02"]}, "at_the_highest_point_r2SCAN": {"on_the_coarser_mesh_mJ_per_m2": 1024, "nearest_inequivalent_atoms": [{"element": "Zn", "height_ang": -4.28, "neighbours_ang": "1 S at 2.352, 3 S at 2.359", "bader_charge_e": 0.97}, {"element": "S", "height_ang": -1.92, "neighbours_ang": "1 Zn at 2.352, 3 Zn at 2.373", "bader_charge_e": -0.94}, {"element": "Zn", "height_ang": -1.15, "neighbours_ang": "3 S at 2.373", "bader_charge_e": 1.01}, {"element": "S", "height_ang": 1.15, "neighbours_ang": "3 Zn at 2.382", "bader_charge_e": -1.03}, {"element": "Zn", "height_ang": 1.95, "neighbours_ang": "1 S at 2.342, 3 S at 2.382", "bader_charge_e": 0.96}, {"element": "S", "height_ang": 4.29, "neighbours_ang": "1 Zn at 2.342, 3 Zn at 2.357", "bader_charge_e": -0.97}], "cell_ang": [[3.888, 0.0, 0.0], [1.944, 3.367, 0.0], [-0.972, -0.561, 21.589]], "atoms_ang": ["S 1.944 1.122 1.136", "Zn 3.888 2.245 1.860", "S 3.888 2.245 4.211", "Zn 0.000 0.000 4.936", "S 0.000 0.000 7.287", "Zn 1.944 1.122 8.057", "S 4.860 2.806 10.367", "Zn 0.972 0.561 11.164", "S 0.972 0.561 13.506", "Zn 2.916 1.683 14.225", "S 2.916 1.683 16.576", "Zn 4.860 2.806 17.300", "S 4.860 2.806 19.651", "Zn 0.972 0.561 20.374"]}}, "free_path": {"highest_energy_mJ_per_m2": {"r2SCAN": 883, "HSE06": 871, "PBEsol": 848, "LDA": 899}, "agreement": "The methods agree on the sign. They span 51, or 6% of their mean size.", "its_share_of_the_vector": 0.5, "curve_r2SCAN": {"share_of_the_vector": [0.071, 0.143, 0.214, 0.286, 0.357, 0.429, 0.5, 0.571, 0.643, 0.714, 0.786, 0.857, 0.929], "energy_mJ_per_m2": [32.2, 128, 282, 478, 680, 830, 883, 830, 680, 478, 282, 128, 32.2], "restoring_stress_GPa": [2.31, 4.54, 6.45, 7.48, 6.72, 3.81, 0.0, -3.81, -6.73, -7.48, -6.46, -4.54, -2.31], "expansion_along_the_normal_ang": [0.0, -0.01, -0.02, -0.04, -0.06, -0.07, -0.08, -0.07, -0.06, -0.04, -0.02, -0.01, 0.0], "move_to_the_side_ang": [-0.02, -0.08, -0.16, -0.29, -0.44, -0.6, -0.69, -0.6, -0.44, -0.29, -0.16, -0.08, -0.02], "gap_on_the_mesh_eV": [2.96, 2.9, 2.8, 2.7, 2.61, 2.54, 2.51, 2.54, 2.61, 2.7, 2.8, 2.9, 2.96], "shortest_distance_across_the_plane_ang": ["Zn–S 2.35", "Zn–S 2.37", "Zn–S 2.42", "Zn–S 2.50", "Zn–S 2.62", "Zn–S 2.79", "Zn–S 2.98", "Zn–S 2.79", "Zn–S 2.62", "Zn–S 2.50", "Zn–S 2.42", "Zn–S 2.37", "Zn–S 2.35"]}, "at_the_highest_point_r2SCAN": {"on_the_coarser_mesh_mJ_per_m2": 886, "nearest_inequivalent_atoms": [{"element": "Zn", "height_ang": -4.18, "neighbours_ang": "1 S at 2.348, 2 S at 2.358, 1 S at 2.363", "bader_charge_e": 0.97}, {"element": "S", "height_ang": -1.83, "neighbours_ang": "1 Zn at 2.332, 1 Zn at 2.348, 2 Zn at 2.382", "bader_charge_e": -0.94}, {"element": "Zn", "height_ang": -1.09, "neighbours_ang": "1 S at 2.332, 2 S at 2.382", "bader_charge_e": 1.02}, {"element": "S", "height_ang": 1.09, "neighbours_ang": "1 Zn at 2.356, 2 Zn at 2.403", "bader_charge_e": -1.04}, {"element": "Zn", "height_ang": 1.9, "neighbours_ang": "1 S at 2.339, 1 S at 2.356, 2 S at 2.403", "bader_charge_e": 0.96}, {"element": "S", "height_ang": 4.24, "neighbours_ang": "1 Zn at 2.339, 3 Zn at 2.358", "bader_charge_e": -0.97}], "cell_ang": [[3.888, 0.0, 0.0], [1.944, 3.367, 0.0], [-1.567, -0.905, 21.44]], "atoms_ang": ["S 2.028 1.171 1.220", "Zn 3.972 2.293 1.945", "S 3.975 2.295 4.293", "Zn 0.091 0.052 5.021", "S 0.043 0.025 7.369", "Zn 1.957 1.130 8.114", "S 4.334 2.502 10.290", "Zn 0.417 0.241 11.104", "S 0.464 0.268 13.442", "Zn 2.408 1.390 14.163", "S 2.406 1.389 16.512", "Zn 4.350 2.512 17.238", "S 4.349 2.511 19.586", "Zn 0.462 0.267 20.311"]}}, "perfect_crystal_r2SCAN": {"space_group": "F-43m (216)", "unstrained_cell_to_which_the_indices_refer": {"a_ang": 5.39, "b_ang": 5.39, "c_ang": 5.39, "alpha": 90.0, "beta": 90.0, "gamma": 90.0}, "bulk_modulus_at_fixed_shape_and_sites_GPa": 79, "unstrained_gap_eV": 2.71, "stress_xx_yy_zz_GPa_tension_positive": [3.1, 3.1, 0.0], "atoms": [{"element": "S", "neighbours_ang": "1 Zn at 2.339, 3 Zn at 2.362", "bader_charge_e": -0.97}, {"element": "Zn", "neighbours_ang": "1 S at 2.339, 3 S at 2.362", "bader_charge_e": 0.97}]}, "run_times": ["r²SCAN relaxation of the perfect crystal, in the DFT code (2 atoms): 7 s on 8 vCPUs (AMD EPYC).", "a search of paths of slip on the learned potential PET-MAD (8 atoms): 25 s on 16 vCPUs (AMD EPYC).", "r²SCAN single points of the perfect crystal, in the DFT code (14 atoms): 40 s on 8 vCPUs (AMD EPYC 9755).", "r²SCAN relaxations and single points along a slip, in the DFT code, 3 runs (14 atoms): 27 to 506 s each on 16 vCPUs (AMD EPYC, Intel Xeon, Intel Xeon 6975P-C).", "HSE06 single points on r²SCAN's structures, in the DFT code (14 atoms): 134 s on 16 vCPUs (Intel Xeon).", "PBEsol search for the perfect crystal's volume, in the DFT code (2 atoms): 4 s on 8 vCPUs (AMD EPYC).", "PBEsol single points on r²SCAN's structures, in the DFT code (14 atoms): 28 s on 16 vCPUs (Intel Xeon 6975P-C).", "LDA search for the perfect crystal's volume, in the DFT code (2 atoms): 4 s on 8 vCPUs (AMD EPYC).", "LDA single points on r²SCAN's structures, in the DFT code (14 atoms): 25 s on 16 vCPUs (AMD EPYC 9755)."]}